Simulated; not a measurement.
{"reaction": "Al(C2H5)3 + CF3 → Al(CH3CH)(C2H5)2 + CHF3", "what": "Abstraction in the gas: CF3 takes H from C.", "about": "One reaction of two uncharged molecules in the gas. The first is a precursor for atomic layer or chemical vapour deposition, a fragment of one or the product of its earlier exchanges, and the other a co-reactant, etchant, by-product or radical that it may meet. Such reactions run where doses overlap, and are only analogues of those on a surface. The reaction was listed by rule, so the same pair may react faster in another way, and its molecules may never have been made. Each is taken as a monomer, though some, such as BH3 and many of Al's, dimerise. Formulas show which atoms are joined, and no multiple bonds.", "method": {"program": "PySCF 2.15.1, in Gaussian basis sets with density fitting. Elements beyond Kr have scalar-relativistic core potentials, and lighter ones no relativity.", "search": "The learned potential OrbMol-v2 searched each molecule's shapes, conformers and spins. It sought the path from random guesses with the bonds half made, and by drawing the free molecules together, and followed each saddle down on both sides. Isomers of one complex are taken to interconvert freely.", "structures": "The lowest few forms of each molecule and the lowest path's saddles were relaxed in ωB97X-D3(BJ), in def2-TZVP with def2-SVP on C and H. So were that path's intermediates, and the reactants' complex and the deepest one where the potential binds them by over 34 kJ/mol, in one whole spin. That functional also gave the harmonic vibrations (by finite differences), the dipoles, the Mayer bond orders and the Hirshfeld charges, whose free atoms are spherical, spin-restricted Hartree–Fock ones.", "energies": "Single points on those structures in def2-TZVPD, with no counterpoise correction. ωB97M-V is the main method, and each molecule has the spin that is lowest in it. Open shells are unrestricted, and so is a singlet saddle, pair's complex or molecule with a partly filled d shell, where ωB97X-D3(BJ) finds that lower. Those states were tested for stability only in that functional, from which the others start. The d⁰ molecules of Cr, Ru and Os were tested too, unless a doubt says otherwise, but are taken as open shells only where all four functionals prefer that by 8 kJ/mol or more, since exact exchange favours it. Other singlet molecules are restricted and untested. r²SCAN has no exact exchange, and usually puts barriers too low. Spin–orbit coupling is left out, but for the levels of free O, OH and halogen atoms, which are from separate first-order PBE0 runs in our DFT code.", "CCSD(T)": "On restricted Hartree–Fock orbitals with a frozen core, in def2-TZVPP, plus MP2's change on going to def2-QZVPP. It isn't extrapolated to a complete basis. Transition metals' outer s and p shells, and the d shells of Ga to Br and In to I, are correlated in these valence bases with no counterpoise correction, which overbinds their saddles and complexes (by up to 26 kJ/mol, or 39%, in a few tests in MP2).", "thermal_terms": "Ideal gases at 1 bar, of rigid rotors with unscaled harmonic vibrations, each in one conformer. The entropy of modes under about 100 cm⁻¹ is damped by Grimme's formula. All the methods share these terms.", "rates": "Transition-state theory from the free reactants over each saddle, with Eckart's tunnelling. That is in series with their meeting, as hard spheres 5 Å across, and with the products' parting, by detailed balance with such a meeting (or for a single product, with its falling apart at kT/h). They're forward rates, in the limit of high pressure, with any complex in a steady state. An error of 10 kJ/mol changes one eightfold at 300 °C. The shared entropies' error can be tenfold too, and isn't in the spread."}, "known_errors": ["Against measurements on small molecules, ωB97M-V missed three of our five marks. Its reaction enthalpies are off by 7 kJ/mol on average (8%) in 27 cases with no transition metal, which passed, and by 20 (24%) in 14 with one, which missed. Its 16 rates of abstraction are off threefold on average, which passed. Its 12 other rates are off twentyfold, and their changes between like cases by 106%, which missed. The worst are its only two of transition metals: Ti(NMe2)4 with NH3 is ten million times too slow, for no known reason, and Fe(CO)4 with H2, which changes spin, 20,000 times too fast. Its 20 activation energies are off by 7 kJ/mol (42%), which missed. In that order CCSD(T), which lacks that Ti case, is off by 6%, 16%, elevenfold, eightfold and 21%. Four more cases have no calculated rate. Nearly all the rates are of silanes and germanes, and none is of Mo, W, Ru, Rh or Ir, nor of an exchange between centres, a silylation, an addition to an oxo or a transfer of O.", "In 47 random cases with a rate, most of them small, a separate search from other random starts gave one over ten times higher in 1 (2%), by 300,000 times, and over ten times lower in 2.", "DFT refines only the potential's lowest saddle for a stage, unless that fails. "], "molecules": {"Al(C2H5)3": {"spin": "singlet", "reacting_bonds": ["C–H 1.11 Å, order 0.90"], "charges_e": ["Al +0.57", "C -0.26"], "dipole_D": 0.0, "symmetry_number": 3}, "CF3": {"spin": "doublet", "dipole_D": 0.29, "symmetry_number": 3}, "Al(CH3CH)(C2H5)2": {"spin": "doublet", "charges_e": ["Al +0.53"], "dipole_D": 0.62, "symmetry_number": 1}, "CHF3": {"spin": "singlet", "reacting_bonds": ["C–H 1.10 Å, order 0.99"], "charges_e": ["C +0.21"], "dipole_D": 1.66, "symmetry_number": 3}}, "reaction_enthalpy_at_298_K_kJ_mol": {"ωB97M-V": -59.3, "PW6B95-D3(BJ)": -54.2, "PBE0-D3(BJ)": -52.4, "r²SCAN-D4": -53.9, "CCSD(T)": -60.8, "range": "8.4 kJ/mol, 15% of their mean size", "signs": "agree"}, "of_which_zero_point_kJ_mol": 1.8, "reaction_entropy_at_298_K_J_mol_K": 5.0, "ωB97M-V_reaction_free_energy_at_1_bar_kJ_mol": {"100 °C": -61.3, "200 °C": -61.9, "300 °C": -62.6, "400 °C": -63.2}, "paths": [{"whole_spin": "doublet", "tries": 224, "path": "The lowest found. A lower one may exist.", "stages": [{"saddle_between": "the reactants' complex and the products' complex, by descents on the potential, whose saddle is like this one", "imaginary_mode_cm-1": "1182i", "enthalpy_over_the_free_reactants_at_298_K_kJ_mol": {"ωB97M-V": 12.3, "PW6B95-D3(BJ)": 9.9, "PBE0-D3(BJ)": 7.7, "r²SCAN-D4": -1.5, "range": "13.8 kJ/mol, of values near zero", "signs": "too near zero to tell"}, "of_which_zero_point_kJ_mol": -9.9, "entropy_at_298_K_J_mol_K": -156.8, "parting": ["C–H 1.25 Å, order 0.60"], "forming": ["C–H 1.50 Å, order 0.37"], "charge_on_the_first_reactants_atoms_e": -0.03, "spin_on_them": 0.45, "structure_Å": "Al 0.00 0.00 0.00; C 1.38 0.30 1.38; H 1.06 0.19 2.44; H 1.96 -0.79 1.19; C 2.42 1.39 1.21; H 3.28 1.29 1.89; H 1.97 2.38 1.40; H 2.81 1.42 0.18; C 0.21 0.89 -1.73; H 1.27 0.85 -2.03; H 0.00 1.97 -1.60; C -0.69 0.32 -2.84; H -1.75 0.37 -2.57; H -0.56 0.84 -3.80; H -0.47 -0.75 -3.02; C -1.57 -1.07 0.45; H -2.45 -0.41 0.52; H -1.80 -1.73 -0.41; C -1.43 -1.90 1.74; H -2.33 -2.51 1.95; H -0.58 -2.61 1.68; H -1.25 -1.26 2.61; F 1.42 -2.00 -0.52; C 2.38 -2.03 0.46; F 3.57 -1.95 -0.12; F 2.26 -3.19 1.10"}], "lowest_complexes_found": [{"what": "the reactants' complex", "enthalpy_over_the_free_reactants_at_298_K_kJ_mol": {"ωB97M-V": -83.4, "PW6B95-D3(BJ)": -80.4, "PBE0-D3(BJ)": -74.6, "r²SCAN-D4": -84.0, "range": "9.4 kJ/mol, 12% of their mean size", "signs": "agree"}, "entropy_at_298_K_J_mol_K": -152.3, "parting": ["C–H 1.10 Å, order 0.91"], "forming": ["C–H 3.05 Å, order 0.00"], "other_bonds_between_the_two": ["Al–C 2.04 Å, order 0.84"], "charge_on_the_first_reactants_atoms_e": 0.29, "spin_on_them": 0.98}]}], "rates": {"°C": [100, 200, 300, 400], "log10_rate_constant_cm3_per_molecule_and_s": {"ωB97M-V": [-16.1, -15.7, -15.5, -15.2], "PW6B95-D3(BJ)": [-15.8, -15.5, -15.2, -15.0], "PBE0-D3(BJ)": [-15.5, -15.3, -15.1, -14.9], "r²SCAN-D4": [-14.5, -14.4, -14.4, -14.3], "range": [1.6, 1.3, 1.1, 0.9]}, "ωB97M-V_log10_chance_per_collision": [-6.6, -6.3, -6.1, -5.9], "ωB97M-V_limited_at_300_°C_by": "a saddle", "ωB97M-V_tunnelling_factor_at_the_highest_saddle": [2.2, 1.6, 1.4, 1.3]}, "run_times": ["search over shapes, conformers and spins, with the learned potential OrbMol-v2, 4 runs (4 to 22 atoms): 11 to 98 s each on 4 vCPUs (AMD EPYC, Intel Xeon).", "ωB97X-D3(BJ) relaxations and vibrations, and single points in four functionals, in PySCF, 2 runs (21 to 22 atoms): 856 to 1,574 s each on 8 vCPUs (AMD EPYC).", "ωB97X-D3(BJ) relaxations and vibrations, and single points in four functionals, in PySCF, 2 runs (4 to 5 atoms): 54 to 77 s each on 4 vCPUs (AMD EPYC).", "search for a reaction's path, with the learned potential OrbMol-v2, 2 runs (26 atoms): 833 to 1,177 s each on 16 vCPUs (AMD EPYC).", "ωB97X-D3(BJ) saddle search and vibrations, and single points in four functionals, in PySCF (26 atoms): 2,385 s on 16 vCPUs (AMD EPYC).", "ωB97X-D3(BJ) relaxation of a complex, its vibrations, and single points in four functionals, in PySCF (26 atoms): 1,926 s on 16 vCPUs (AMD EPYC).", "CCSD(T) in a triple-zeta basis, and MP2 in that and a quadruple-zeta one, in PySCF, 2 runs (21 to 22 atoms): 1,993 to 14,241 s each on 32 vCPUs (AMD EPYC).", "CCSD(T) in a triple-zeta basis, and MP2 in that and a quadruple-zeta one, in PySCF, 2 runs (4 to 5 atoms): 69 to 154 s each on 4 vCPUs (AMD EPYC)."]}